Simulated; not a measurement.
{"property": "cleavage with guests", "host": "CoSi2", "host_structure": "fluorite-type", "plane": "(1 1 1)", "guest": "Se on Si sites", "coverage": "2.05 per nm², which is 1 in 4 of the plane's own cells", "series": ["The cleavage of fluorite-type CoSi2 on (1 1 1), with guests on Si sites, 1 in 4 cells", "The cleavage of fluorite-type CoSi2 on (1 1 1), with Se on Si sites"], "definition": "The guests lie in an ordered sheet at the cut. The work of separation is the energy to part the crystal at a cut, per unit area, and so is the sum of the two new faces' energies. The rigid one moves the two sides apart with no atom relaxed, and the traction is its slope with the opening. The relaxed work's change for each guest is the guest's energy on the new face less that in the crystal, which is the segregation energy in Rice and Wang's theory of embrittlement. A negative one weakens the crystal. The number of guests is fixed, as in a fast fracture, and every cell is neutral. The relaxed work takes them from their lowest form in the crystal to their lowest on a face, and the rigid one parts the crystal as it has relaxed around them. The rigid values are those of one cut. The cut one layer further along, or one that leaves the guests on the other half, can be weaker. Other defects of the same atoms in the crystal, such as an interstitial guest beside a vacancy, weren't searched, and may be lower. The z axis is the plane's normal, so a slab's upper face is (1 1 1).", "method": "r²SCAN in VASP 6.6.1 (a patched build), on 48 sites that are 12.3 Å thick, in a cell of 7.51 × 7.51 Å at 60°, with about 12.5 Å of vacuum once they're apart. The learned potential PET-MAD ranked the plane's cuts, of which r²SCAN's lowest was taken, and searched the clean faces for a reconstruction in this cell. It then relaxed the guest from the faces' outermost Si sites, and from each sort of Si site in the crystal, in 22 relaxations. r²SCAN relaxed the lowest forms, and every value and structure here is DFT's. In the crystal the plane's lattice and the cell's lean were held, and its height relaxed on the coarser mesh, so the traction at no opening isn't quite zero. The guest was given no moment of its own in its relaxations. In the guest's relaxations, the host's own atoms were given moments only on a face whose clean form has some. Proposed forms in which a layer peels off were left out, since in a metastable crystal they begin another phase. So were clean faces on which the search's heat or hard shakes had put an atom on another element's site, or sunk one metal below another, which takes diffusion. The slab's middle, with 16 of its atoms, was held as in the crystal. The rest was relaxed on 12 k-points, and the energy is on 36 k-points, with Methfessel–Paxton smearing of 0.2 eV and, where its faces differ, a dipole correction. A relaxation had that only if the slab has a gap and its two vacuum levels differ by over 1 eV. The closed cell has the same points in the plane, and its cut was opened by lengthening its third vector, with fewer points along that as it opens, which can move the curve's tail by up to 3% of the work. All values are from plane waves to 600 eV and the PAW datasets Co_sv_GW, Si and Se_GW. Stresses were corrected for the basis's Pulay stress. Moments, parallel on each face, were tried on any d elements among the atoms that lose bonds. A magnetic state is given if it's over 4 meV lower, so where moments are just setting in, a traction can be too high by a few per cent of the peak. PBEsol, RPBE and r²SCAN+rVV10 repeated the key energies, and the traction at r²SCAN's peak, as single points on its structures, strained to their own lattices, but for r²SCAN+rVV10, which is on r²SCAN's. The other functionals had the starting moments of r²SCAN's magnetic states, and tried no others. Bader's charges are from critic2. Neighbours are listed out to 2.81 Å, or to 1.22 times the nearest one's distance if that is more, and gaps are those on the k-mesh. There is no spin–orbit coupling, zero-point motion or temperature.", "known_errors": "Values of this sort haven't been checked against measurements. In a few tests, a finer k-mesh, a thicker slab or single points in a second code, our DFT code, moved a guest's change in the relaxed work by about 0.01 eV, or under 1% of its cell's work. A harder search of 9 random cases moved none by over 0.01 eV. Those forms are included, but a face, or a guest on a site, may have a lower one too. The changes in the rigid work and the traction depend far more on the guest's form, and on how it lies to the cut: with N in AlN, two equally low forms give the first as 0.0 and −1.0 eV. ", "change_in_the_relaxed_work_eV_per_guest": {"r2SCAN": -2.36, "PBEsol": -2.12, "RPBE": -2.2, "r2SCAN+rVV10": -2.33}, "agreement_on_that_change": "The methods agree on the sign. They span 0.24 eV, or 11% of their mean size.", "change_in_the_relaxed_work_percent": {"r2SCAN": -23.0, "PBEsol": -20.3, "RPBE": -26.7, "r2SCAN+rVV10": -19.9}, "change_in_the_rigid_work_eV_per_guest": {"r2SCAN": -2.17, "PBEsol": -1.95, "RPBE": -2.0, "r2SCAN+rVV10": -2.15}, "change_in_the_peak_traction_percent": {"r2SCAN": -17.5, "PBEsol": -14.5, "RPBE": -16.6, "r2SCAN+rVV10": -17.1}, "agreement_on_the_traction's_change": "The methods agree on the sign. They span 3 percentage points, or 18% of their mean size.", "relaxed_work_of_separation_J_per_m2": {"with_guests": {"r2SCAN": 2.58, "PBEsol": 2.73, "RPBE": 1.925, "r2SCAN+rVV10": 3.08}, "clean": {"r2SCAN": 3.36, "PBEsol": 3.42, "RPBE": 2.63, "r2SCAN+rVV10": 3.84}}, "peak_traction_GPa": {"with_guests": {"r2SCAN": 25.4, "PBEsol": 24.9, "RPBE": 21.0, "r2SCAN+rVV10": 26.4}, "clean": {"r2SCAN": 30.7, "PBEsol": 29.2, "RPBE": 25.2, "r2SCAN+rVV10": 31.8}}, "cut": {"bonds_broken_in_the_cell": "8 Co–Si of 2.30 Å, 12 Si–Si of 2.66 Å", "outermost_atoms": "4 Si on both faces", "gap_between_its_atomic_planes_ang": 1.53}, "perfect_crystal_r2SCAN": {"space_group": "Fm-3m (225)", "conventional_cell_to_which_the_indices_refer": {"a_ang": 5.313}, "atoms": [{"element": "Si", "neighbours_ang": "4 Co at 2.300, 6 Si at 2.656", "bader_charge_e": 0.61}, {"element": "Co", "neighbours_ang": "8 Si at 2.300", "bader_charge_e": -1.22}]}, "guest_in_the_crystal_r2SCAN": {"distance_from_the_cut's_middle_ang": 0.81, "neighbours_ang": "4 Co at 2.290, 6 Si at 2.759", "bader_charge_e": -0.42, "expansion_along_the_normal_on_the_coarser_mesh_ang": 0.04, "that_on_the_finer_mesh_estimated_from_its_remaining_stress_ang": 0.06, "starts_on_the_coarser_mesh": [{"start": "one of the search's", "ended": "as the one given"}], "structure": {"cell_ang": [[7.513, 0.0, 0.0], [3.757, 6.507, 0.0], [-3.757, -2.169, 12.308]], "atoms_ang": ["Si 0.000 0.000 0.779", "Co 1.872 1.081 1.557", "Si -1.881 -1.086 2.311", "Si 1.877 1.084 3.864", "Co 3.757 2.169 4.619", "Si 0.000 0.000 5.385", "Si 3.757 2.169 6.916", "Co 5.635 3.253 7.673", "Si 1.880 1.086 8.455", "Si 5.700 3.291 9.933", "Co 7.513 4.338 10.776", "Si 1.946 3.215 0.833", "Co 3.757 4.345 1.557", "Si 0.000 2.171 2.311", "Si 3.757 4.340 3.864", "Co 5.637 5.421 4.608", "Si 1.878 3.254 5.372", "Si 5.628 5.426 6.911", "Co 7.513 6.507 7.673", "Si 3.757 4.335 8.455", "Si 7.513 6.432 9.933", "Co 9.387 7.594 10.780", "Si 5.638 5.420 11.552", "Si 3.757 0.078 0.833", "Co 5.641 1.081 1.557", "Si 1.881 -1.086 2.311", "Si 5.637 1.084 3.864", "Co 7.513 2.172 4.608", "Si 3.757 0.000 5.372", "Si 7.513 2.161 6.911", "Co 9.391 3.253 7.673", "Si 5.633 1.086 8.455", "Si 9.327 3.291 9.933", "Co 11.270 4.332 10.780", "Si 7.513 2.173 11.552", "Si 5.568 3.215 0.833", "Co 7.513 4.338 1.516", "Si 3.757 2.169 2.342", "Si 7.513 4.338 3.832", "Co 9.389 5.421 4.608", "Si 5.635 3.254 5.372", "Si 9.399 5.426 6.911", "Co 11.270 6.507 7.705", "Si 7.513 4.338 8.426", "Si 11.270 6.507 10.011", "Co 13.154 7.594 10.780", "Si 9.388 5.420 11.552", "Se 3.757 2.169 11.536"]}}, "guest_on_a_face_r2SCAN": {"face": "upper", "height_over_the_host's_outermost_atom_ang": 0.39, "neighbours_ang": "3 Co at 2.338, 3 Si at 2.837", "bader_charge_e": -0.37, "work_function_eV": {"upper_face": 4.86, "lower_face": 5.22}, "starts_on_the_coarser_mesh": [{"start": "one of the search's", "ended": "as the one given"}], "structure": {"cell_ang": [[7.513, 0.0, 0.0], [3.757, 6.507, 0.0], [0.0, 0.0, 23.2]], "atoms_ang": ["Si 0.000 -0.001 6.380", "Co 1.877 1.083 7.023", "Si -1.878 -1.085 7.785", "Si 1.883 1.086 9.322", "Co 3.757 2.168 10.084", "Si 0.000 -0.001 10.851", "Si 3.757 2.168 12.385", "Co 5.635 3.253 13.151", "Si 1.876 1.082 13.912", "Si 5.665 3.270 15.402", "Co 7.514 4.337 16.223", "Si 1.881 3.252 6.376", "Co 3.757 4.339 7.023", "Si 0.000 2.169 7.785", "Si 3.757 4.333 9.322", "Co 5.635 5.422 10.084", "Si 1.879 3.253 10.851", "Si 5.635 5.422 12.385", "Co 7.514 6.506 13.151", "Si 3.757 4.341 13.912", "Si 7.514 6.471 15.402", "Co 9.358 7.610 16.225", "Si 5.631 5.424 16.800", "Si 3.757 0.002 6.376", "Co 5.637 1.083 7.023", "Si 1.879 -1.085 7.785", "Si 5.631 1.086 9.322", "Co 7.514 2.168 10.084", "Si 3.757 -0.001 10.851", "Si 7.514 2.168 12.385", "Co 9.392 3.253 13.151", "Si 5.638 1.082 13.912", "Si 9.362 3.270 15.402", "Co 11.270 4.298 16.225", "Si 7.514 2.164 16.800", "Si 5.633 3.252 6.376", "Co 7.514 4.337 7.028", "Si 3.757 2.168 7.794", "Si 7.514 4.337 9.324", "Co 9.392 5.422 10.084", "Si 5.635 3.253 10.851", "Si 9.392 5.422 12.385", "Co 11.270 6.506 13.151", "Si 7.514 4.337 13.895", "Si 11.270 6.506 15.455", "Co 13.183 7.610 16.225", "Si 9.396 5.424 16.800", "Se 3.757 2.168 17.189"]}}, "clean_slab_r2SCAN": {"work_function_eV": 5.18, "largest_move_from_the_crystal's_sites_ang": 0.13}, "rigid_opening_with_guests_r2SCAN": {"columns": ["opening_ang", "energy_J_per_m2", "traction_GPa"], "rows": ["0 | 0.0 | 0.04", "0.25 | 0.35 | 22.6", "0.45 | 0.839 | 25.4", "0.65 | 1.33 | 23.3", "0.9 | 1.846 | 17.7", "1.4 | 2.409 | 6.02", "2.2 | 2.627 | 1.62", "apart | 2.771 | –"]}, "rigid_opening_clean_r2SCAN": {"columns": ["opening_ang", "energy_J_per_m2", "traction_GPa"], "rows": ["0 | 0.0 | 0.26", "0.25 | 0.413 | 27.4", "0.45 | 1.008 | 30.7", "0.65 | 1.592 | 27.8", "0.9 | 2.206 | 21.7", "1.4 | 2.965 | 8.74", "2.2 | 3.303 | 2.13", "apart | 3.483 | –"]}, "run_times": ["r²SCAN relaxation of the crystal, in VASP (3 atoms): 308 s on 16 vCPUs (AMD EPYC).", "a search of cuts and their faces on the learned potential PET-MAD (12 atoms): 137 s on 16 vCPUs (AMD EPYC).", "r²SCAN relaxation of a slab, in VASP (12 atoms): 351 s on 16 vCPUs (AMD EPYC).", "r²SCAN trial of moments, in VASP (12 atoms): 298 s on 16 vCPUs (AMD EPYC).", "r²SCAN relaxation of a slab, from a shake, in VASP (12 atoms): 1,042 s on 16 vCPUs (AMD EPYC).", "a search of faces in a wider cell on the learned potential PET-MAD (48 atoms): 254 s on 16 vCPUs (Intel Xeon).", "r²SCAN relaxation of a slab, in VASP, 2 runs (48 atoms): 538 to 1,127 s each on 32 vCPUs (AMD EPYC, Intel Xeon).", "r²SCAN trial of moments, in VASP (48 atoms): 1,519 s on 32 vCPUs (AMD EPYC).", "r²SCAN relaxation of a slab, from a shake, in VASP (48 atoms): 2,928 s on 32 vCPUs (AMD EPYC).", "a search of a guest's sites on the learned potential PET-MAD (48 atoms): 76 s on 16 vCPUs (Intel Xeon).", "r²SCAN single point of the closed cell, in VASP, 3 runs (48 atoms): 535 to 1,010 s each on 32 vCPUs (AMD EPYC, Intel Xeon).", "r²SCAN single point of a slab, in VASP, 4 runs (48 atoms): 1,134 to 3,148 s each on 32 vCPUs (AMD EPYC).", "r²SCAN single point of a partly opened cut, in VASP, 12 runs (48 atoms): 600 to 1,387 s each on 32 vCPUs (AMD EPYC, Intel Xeon).", "PBEsol relaxation of the crystal, in VASP (3 atoms): 21 s on 16 vCPUs (AMD EPYC).", "PBEsol single point of the closed cell, in VASP, 2 runs (48 atoms): 426 to 454 s each on 32 vCPUs (AMD EPYC, Intel Xeon).", "PBEsol single point of a slab, in VASP, 4 runs (48 atoms): 687 to 840 s each on 32 vCPUs (AMD EPYC, Intel Xeon).", "PBEsol single point of a partly opened cut, in VASP, 2 runs (48 atoms): 433 to 496 s each on 32 vCPUs (AMD EPYC).", "RPBE relaxation of the crystal, in VASP (3 atoms): 29 s on 16 vCPUs (AMD EPYC).", "RPBE single point of the closed cell, in VASP, 2 runs (48 atoms): 627 to 679 s each on 32 vCPUs (AMD EPYC).", "RPBE single point of a slab, in VASP, 4 runs (48 atoms): 578 to 1,059 s each on 32 vCPUs (AMD EPYC).", "RPBE single point of a partly opened cut, in VASP, 2 runs (48 atoms): 501 to 678 s each on 32 vCPUs (AMD EPYC).", "r²SCAN+rVV10 single point of the closed cell, in VASP, 2 runs (48 atoms): 959 to 1,139 s each on 32 vCPUs (AMD EPYC).", "r²SCAN+rVV10 single point of a slab, in VASP, 4 runs (48 atoms): 1,119 to 1,498 s each on 32 vCPUs (AMD EPYC, Intel Xeon).", "r²SCAN+rVV10 single point of a partly opened cut, in VASP, 2 runs (48 atoms): 755 to 1,111 s each on 32 vCPUs (AMD EPYC).", "r²SCAN relaxation of the crystal with its guest, in VASP (48 atoms): 1,220 s on 32 vCPUs (AMD EPYC)."]}